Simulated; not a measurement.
{"series": "Wet etching by HF₂⁻, with 6 further water molecules: MH–H with two M′H₃ groups", "what_changes": "the elements M and M′", "about": "These values are gathered from the members' own records, and the series may have further members that aren't given here. A pair of members is compared in the methods that have both. The methods disagree on it if two put it in opposite orders, each by more than any stated margin, and it's otherwise too close to tell if one is within that margin. Signs are counted likewise. A percentage is null where the mean size is within the margin. Agreement between methods doesn't show that they're right.", "quantities": [{"quantity": "the free-energy barrier at 25 °C, in kJ/mol, as the largest rise from the separate reactants, their complex or an intermediate", "methods_and_checks": ["Each cluster is a free molecule, whose name gives the bond that breaks after a dash, or as atoms 1 and 2 of its SMILES, and one step's rate isn't a film's etch rate. The functionals' values are def2-TZVPD single points by PySCF 2.15.1, in SMD water unless another continuum is named, on B3LYP-D4's structures, which a learned potential proposed, and with B3LYP-D4's vibrations. Any CCSD(T) is Psi4 1.11's DLPNO, with MP2's correction to the basis limit and ωB97M-V's solvation. The separate reactants are the cluster alone, and the etchant with its waters, each at 1 mol/L but for water, which is pure. Every method's barrier is along the path whose top is the lowest found by ωB97M-V, though it may start from a minimum beside that path, and every method's highest free energy is on that same path, which needn't be the lowest by the other methods. These calculations missed their check against measurements. ωB97M-V's barriers are 13 kJ/mol (17%) off on average for molecules in water, and order 49 of 53 clearly different pairs rightly, but its differences are about as far off as the measured ones are large. Against films' etch rates it's 27 kJ/mol (30%) off for Si, Ge and their compounds, and 44 (54%) too low for metals' oxides. It orders only 24 of 35 clear pairs of films rightly, and wrongly makes nitride faster than silica in dilute HF, and Ge slower than Si in H₂O₂."], "members": [{"member": "SiH(SiH₃)₂–H", "note": "Associative.", "ωB97M-V": 84.9, "PBE0-D3(BJ)": 83.0, "r²SCAN-D4": 85.4, "LC-ωPBE-D3(BJ)": 84.2, "ωB97M-V in C-PCM": 87.0}, {"member": "GeH(GeH₃)₂–H", "note": "Direct.", "ωB97M-V": 135.9, "PBE0-D3(BJ)": 132.1, "r²SCAN-D4": 126.4, "LC-ωPBE-D3(BJ)": 136.5, "ωB97M-V in C-PCM": 143.6}], "agreement": {"margin": 4.0, "all methods": {"on_each_member's_sign": {"agree": 2, "disagree": 0}, "on_each_pair's_order": {"agree": 1, "disagree": 0}}, "PBE0-D3(BJ) against ωB97M-V": {"on_each_member's_sign": {"agree": 2, "disagree": 0}, "on_each_pair's_order": {"agree": 1, "disagree": 0}, "mean_difference": -2.85, "mean_absolute_difference_as_percent_of_the_mean_size": 2.6, "mean_absolute_difference_in_changes_between_members_as_percent_of_their_mean_size": 3.7}, "r²SCAN-D4 against ωB97M-V": {"on_each_member's_sign": {"agree": 2, "disagree": 0}, "on_each_pair's_order": {"agree": 1, "disagree": 0}, "mean_difference": -4.5, "mean_absolute_difference_as_percent_of_the_mean_size": 4.5, "mean_absolute_difference_in_changes_between_members_as_percent_of_their_mean_size": 19.6}, "LC-ωPBE-D3(BJ) against ωB97M-V": {"on_each_member's_sign": {"agree": 2, "disagree": 0}, "on_each_pair's_order": {"agree": 1, "disagree": 0}, "mean_difference": -0.05, "mean_absolute_difference_as_percent_of_the_mean_size": 0.6, "mean_absolute_difference_in_changes_between_members_as_percent_of_their_mean_size": 2.5}, "ωB97M-V in C-PCM against ωB97M-V": {"on_each_member's_sign": {"agree": 2, "disagree": 0}, "on_each_pair's_order": {"agree": 1, "disagree": 0}, "mean_difference": 4.9, "mean_absolute_difference_as_percent_of_the_mean_size": 4.4, "mean_absolute_difference_in_changes_between_members_as_percent_of_their_mean_size": 11.0}}}, {"quantity": "the path's highest free energy above the separate reactants at 25 °C, in kJ/mol", "methods_and_checks": ["Each cluster is a free molecule, whose name gives the bond that breaks after a dash, or as atoms 1 and 2 of its SMILES, and one step's rate isn't a film's etch rate. The functionals' values are def2-TZVPD single points by PySCF 2.15.1, in SMD water unless another continuum is named, on B3LYP-D4's structures, which a learned potential proposed, and with B3LYP-D4's vibrations. Any CCSD(T) is Psi4 1.11's DLPNO, with MP2's correction to the basis limit and ωB97M-V's solvation. The separate reactants are the cluster alone, and the etchant with its waters, each at 1 mol/L but for water, which is pure. Every method's barrier is along the path whose top is the lowest found by ωB97M-V, though it may start from a minimum beside that path, and every method's highest free energy is on that same path, which needn't be the lowest by the other methods. These calculations missed their check against measurements. ωB97M-V's barriers are 13 kJ/mol (17%) off on average for molecules in water, and order 49 of 53 clearly different pairs rightly, but its differences are about as far off as the measured ones are large. Against films' etch rates it's 27 kJ/mol (30%) off for Si, Ge and their compounds, and 44 (54%) too low for metals' oxides. It orders only 24 of 35 clear pairs of films rightly, and wrongly makes nitride faster than silica in dilute HF, and Ge slower than Si in H₂O₂."], "members": [{"member": "SiH(SiH₃)₂–H", "ωB97M-V": 84.9, "PBE0-D3(BJ)": 83.0, "r²SCAN-D4": 85.4, "LC-ωPBE-D3(BJ)": 84.2, "ωB97M-V in C-PCM": 87.0}, {"member": "GeH(GeH₃)₂–H", "ωB97M-V": 135.9, "PBE0-D3(BJ)": 132.1, "r²SCAN-D4": 126.4, "LC-ωPBE-D3(BJ)": 136.5, "ωB97M-V in C-PCM": 143.6}], "agreement": {"margin": 4.0, "all methods": {"on_each_member's_sign": {"agree": 2, "disagree": 0}, "on_each_pair's_order": {"agree": 1, "disagree": 0}}, "PBE0-D3(BJ) against ωB97M-V": {"on_each_member's_sign": {"agree": 2, "disagree": 0}, "on_each_pair's_order": {"agree": 1, "disagree": 0}, "mean_difference": -2.85, "mean_absolute_difference_as_percent_of_the_mean_size": 2.6, "mean_absolute_difference_in_changes_between_members_as_percent_of_their_mean_size": 3.7}, "r²SCAN-D4 against ωB97M-V": {"on_each_member's_sign": {"agree": 2, "disagree": 0}, "on_each_pair's_order": {"agree": 1, "disagree": 0}, "mean_difference": -4.5, "mean_absolute_difference_as_percent_of_the_mean_size": 4.5, "mean_absolute_difference_in_changes_between_members_as_percent_of_their_mean_size": 19.6}, "LC-ωPBE-D3(BJ) against ωB97M-V": {"on_each_member's_sign": {"agree": 2, "disagree": 0}, "on_each_pair's_order": {"agree": 1, "disagree": 0}, "mean_difference": -0.05, "mean_absolute_difference_as_percent_of_the_mean_size": 0.6, "mean_absolute_difference_in_changes_between_members_as_percent_of_their_mean_size": 2.5}, "ωB97M-V in C-PCM against ωB97M-V": {"on_each_member's_sign": {"agree": 2, "disagree": 0}, "on_each_pair's_order": {"agree": 1, "disagree": 0}, "mean_difference": 4.9, "mean_absolute_difference_as_percent_of_the_mean_size": 4.4, "mean_absolute_difference_in_changes_between_members_as_percent_of_their_mean_size": 11.0}}}]}